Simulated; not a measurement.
{"material": "Fm-3m Co₂MnGe(111) on Fm-3m Cs₂SnCl₆(111)", "family": "metals on semiconductors and insulators", "design": {"substrate": "Cs2SnCl6", "film": "Co2MnGe", "fit": 1}, "method": "One abrupt interface between two stoichiometric slabs in vacuum, at 0 K, with the film strained to the substrate. Indices are on the axes of each space group's standard setting. Each crystal was relaxed beforehand in r²SCAN+rVV10 in VASP. The learned potential PET-MAD ranked its faces and endings, and with D3 chose the arrangement, and but for magnetic metals and some other magnets set the film's thinning and inner displacements and each slab's far face, which DFT holds as they are. r²SCAN+rVV10 in our DFT code (PAW, 480 eV, dipole correction) relaxed up to 6 Å on each side of the interface, and the same atoms of each slab alone, for up to three pairs of endings. The values are those of the pair with the highest work of separation less the cost of its two cuts, which is the potential's less what the bare slabs gain in DFT. Band edges are those of the unstrained bulk crystals in HSE06, plus any spin–orbit shift from r²SCAN in VASP, lined up by the atoms' potentials in each slab's middle, and followed to the interface along any field there.", "check_against_measurements": {"summary": "The barriers were compared with published measurements on 249 pairs, whatever face was measured and with a pair's two barriers related by its measured gap, and were 0.45 eV off for electrons and 0.53 for holes (root mean square), with the largest misses on wide gaps. Their differences between two substrates under one metal beat predicting none, though for electrons only narrowly without the gaps of over 5 eV, but those between two metals on one substrate didn't: they were 0.44 eV off against 0.38, though 70% of those measured at 0.2 eV or more had the right sign. The works were compared with those of 62 pairs, mostly from liquid drops on ceramics or glass and then raised by 28% (the median by which the solid metals' calculated surface energies exceed their liquids' measured surface tensions), and were 0.76 J/m² too high on average, most of all on nitrides, SiC and diamond, and their differences were worse than predicting none (1.04 against 0.54 J/m²). The dipole is unchecked. Where two metals' barriers were calculated to differ by 0.65 eV or more, the measured difference was typically a third of that, so a ranking of metals is the calculation's, and may not hold in real contacts. The 25 electron barriers that were calculated at 0.6 eV or less, with 1.5 eV or more for holes, were 0.5 eV too low on average. About a fifth of the library was added after this comparison: most of its magnets, ordered alloys and semimetals, every crystal of over 24 atoms, and those with Pr, Nd or a noble gas. Eleven electron barriers with those metals, seven of them Cr's, were then 0.77 eV off, or 0.43 without Cr on BN, which was 2.2 eV too low. Three more were stopped unfinished.", "properties": {"electron barrier": {"bar": "missed, with an error in a change of substrate of 0.63 eV, against a bar of 0.40 and 1.31 for predicting no change", "least_change_taken_as_resolved": "0.65 eV"}, "hole barrier": {"bar": "missed, with an error in a change of substrate of 0.80 eV, against a bar of 0.40 and 1.71 for predicting no change", "least_change_taken_as_resolved": "0.8 eV"}}, "failed": {"a barrier's change between two metals on one substrate": "an error of 0.44 eV, against a bar of 0.40 and 0.38 for predicting no change", "work of separation": "an error in a change of 1.04 J/m², against a bar of 0.45 and 0.54 for predicting no change"}}, "known_limit": "Against measurements of liquid metals on crystals with a gap, this method's works of separation did worse than predicting no change. They are those of ideal, clean faces, and can be many times the measured ones, above all on diamond, SiC and nitrides. Our DFT code often warns that a k-mesh, which is shifted off Γ, lacks the crystal's symmetry. For 107 bulk crystals with that warning, the HSE06 gaps were within 0.1 eV of VASP's. Its effect on the slabs is untested.", "warnings": ["r²SCAN often makes a magnetic metal's moments too large, as it may Co₂MnGe's.", "Nothing tests how far the two crystals would react in time, or whether this interface could be grown. Other faces, endings or oxygen contents can give very different values."], "caution": "Some of these results are doubtful; see the notes after them.", "substrate": {"formula": "Cs2SnCl6", "space_group": "Fm-3m", "lattice_lengths_A": [10.288, 10.288, 10.288], "face": "(111)", "cells_in_the_ending": 1, "outer_planes_before_relaxing": "CsCl₃, Sn at 1.5 Å, CsCl₃ at 2.9 Å", "on_the_relaxed_bare_face": "each element's outermost atom lies at a depth of 0.0 Å for Cl, 0.0 Å for Cs and 1.4 Å for Sn", "hse06_gap_eV": 3.92, "r2scan_rvv10_gap_without_spin_orbit_coupling_eV": 3.06, "spin_orbit_coupling_included": true, "bare_ionisation_energy_eV": 7.65, "bare_electron_affinity_eV": 3.73}, "film": {"formula": "Co2MnGe", "space_group": "Fm-3m", "lattice_lengths_A": [5.669, 5.669, 5.669], "face": "(111)", "cells_in_the_ending": 1, "outer_planes_before_relaxing": "Co, Mn at 0.8 Å, Co at 1.6 Å, Ge at 2.5 Å", "on_the_relaxed_bare_face": "each element's outermost atom lies at a depth of 0.0 Å for Co, 0.7 Å for Mn and 2.3 Å for Ge", "note": "The lattice lengths are the unstrained crystal's, and the bare levels the strained film's.", "bare_work_function_eV": 4.27}, "fit": "3 cells of Co₂MnGe(111) on 1 of Cs₂SnCl₆(111), with [11-2] along [10-1], in 45.8 Å² and 84 atoms; the film is strained by +4.8% and +4.8% in the plane and −5.2% along its normal", "values": {"electron_barrier_eV": 0.03, "hole_barrier_eV": 3.89, "work_of_separation_J_per_m2": 1.49, "shortest_distance_across_A": 2.32, "interface_dipole_eV": 0.51}, "standard_errors": {"electron_barrier_eV": 0.2, "hole_barrier_eV": 0.2, "interface_dipole_eV": 0.2}, "definitions": {"electron_barrier_eV": "The substrate's conduction edge less the Fermi level.", "hole_barrier_eV": "The Fermi level less the substrate's valence edge.", "work_of_separation_J_per_m2": "The energy to part the interface into two relaxed slabs, with the film still strained.", "shortest_distance_across_A": "The shortest distance between an atom of the substrate and one of the film.", "interface_dipole_eV": "How far joining raises the film's levels against the substrate's, from where a common vacuum level puts them.", "standard_errors": "Rough allowances for tied endings, a field in a slab, charge in r²SCAN's bands or a semimetal's gap on the k-mesh. They aren't statistical, and leave out the method's own error."}, "search": ["the learned potential PET-MAD, with D3's dispersion, relaxed 32 placings of 2 pairs of endings, and has a work of separation of 1.50 J/m² for this one", "Cs₂SnCl₆ ends, before relaxing and in one cell of its face, in CsCl₃, Sn at 1.5 Å, CsCl₃ at 2.9 Å", "Co₂MnGe ends, before relaxing and in one cell of its face, in Co, Mn at 0.8 Å, Co at 1.6 Å, Ge at 2.5 Å", "the potential has no spin, and was given Ni in place of Co and Cr in place of Mn", "in the search, magnetic Co₂MnGe kept its bulk's structure throughout"], "other_endings": ["in the same DFT with Co₂MnGe ending in Ge, Co at 0.8 Å, Mn at 1.6 Å, Co at 2.5 Å, which ranks 1.26 J/m² behind: electron barrier 1.14 eV, hole barrier 2.78 eV, dipole +0.40 eV and work of separation 0.26 J/m², with a bare work function of 5.27 eV for Co₂MnGe and Ge–Cl nearest across (its joined cell's furthest atom, of Mn, moved 0.25 Å)"], "bonding": "shortest distance across 2.32 Å (Co–Cl, the film's atom first); contacts within 1.17 times their covalent radii and 0.7 Å of both atoms' shortest: Co–Cl 6.5 per nm² at 2.32 Å, Mn–Cl 6.5 per nm² at 2.39 Å, Co–Cs 2.2 per nm² at 4.31 Å", "magnetism": ["bulk Co₂MnGe is ferromagnetic, with 1.0 µB on Co and 3.2 µB on Mn and 5.0 µB for each formula unit, which came lowest from 10 collinear starts in VASP's r²SCAN before it was relaxed, by 159 meV for each magnetic atom; longer and non-collinear orders weren't tried, and the real crystal's may differ", "in our DFT code's spheres, which differ from VASP's, its magnetic atoms nearest the interface have 3.3 µB on Mn and 1.6 µB on Co, against 3.4 µB on Mn and 1.8 µB on Co at the bare face; inside the slab they have 3.2 µB on Mn and 1.0 µB on Co", "with spins started as in the bulk, the joined cell has 64.8 µB, and its parts 67.2"], "moments_of_the_structures_atoms_bohr_magnetons": [0.0, -0.0, -0.0, -0.0, -0.0, 0.0, 0.0, 0.0, 0.0, 0.0, -0.0, -0.0, -0.0, -0.0, -0.0, -0.0, -0.0, -0.0, 0.0, 0.0, 0.0, 0.0, 0.0, 0.0, 0.0, 0.0, 0.0, 0.0, 0.0, 0.0, 0.0, 0.0, 0.03, 0.03, 0.03, 0.0, -0.09, 1.21, 3.29, 1.16, -0.04, 1.06, 3.21, 0.96, -0.04, 1.1, 3.23, 0.99, -0.04, 1.25, 3.26, 1.63, -0.09, 1.21, 3.29, 1.16, -0.04, 1.06, 3.21, 0.95, -0.04, 1.1, 3.26, 0.99, -0.04, 1.31, 3.27, 1.63, -0.09, 1.2, 3.29, 1.16, -0.04, 1.06, 3.21, 0.95, -0.04, 1.09, 3.26, 0.99, -0.04, 1.57, 3.27, 1.63], "structure": {"cell_A": [[7.274, 0.0, 0.0], [-3.637, 6.3, 0.0], [0.0, 0.0, 50.4]], "symbols": "Cs Cl Cl Cl Sn Cl Cl Cl Cs Cs Cl Cl Cl Sn Cl Cl Cl Cs Cs Cl Cl Cl Sn Cl Cl Cl Cs Cs Cl Cl Cl Sn Cl Cl Cl Cs Ge Co Mn Co Ge Co Mn Co Ge Co Mn Co Ge Co Mn Co Ge Co Mn Co Ge Co Mn Co Ge Co Mn Co Ge Co Mn Co Ge Co Mn Co Ge Co Mn Co Ge Co Mn Co Ge Co Mn Co", "substrate_atoms": 36, "positions_from_the_learned_potential_A": [[-0.0, 4.2, 7.6], [5.53, 1.0, 7.62], [3.63, 4.29, 7.61], [1.73, 1.01, 7.61], [7.27, 0.0, 9.01], [-1.91, 5.3, 10.45], [-0.0, 2.0, 10.45], [1.91, 5.3, 10.45], [3.64, 2.1, 10.55], [-0.0, 0.0, 13.52], [1.9, 3.1, 13.59], [3.64, 0.1, 13.59], [5.37, 3.1, 13.59], [3.64, 2.1, 15.0], [5.37, 1.1, 16.42], [3.64, 4.1, 16.42], [1.9, 1.1, 16.42], [-0.0, 4.2, 16.49], [3.64, 2.1, 19.46], [-1.73, 5.2, 19.53], [-0.0, 2.2, 19.53], [1.73, 5.2, 19.53], [0.0, 4.2, 20.94], [1.73, 3.2, 22.36], [-0.0, 6.2, 22.36], [-1.73, 3.2, 22.36], [-0.0, 0.0, 22.43], [-0.02, 4.19, 25.25], [5.45, 1.03, 25.62], [3.61, 4.21, 25.6], [1.78, 1.03, 25.6], [3.62, 6.28, 27.03], [-1.99, 4.88, 29.72], [0.33, 2.15, 29.72], [1.54, 5.55, 29.72], [3.61, 2.09, 28.35], [6.01, 2.09, 42.8], [3.59, 6.29, 42.02], [1.16, 2.09, 41.25], [6.01, 2.09, 40.47], [3.59, 6.29, 39.7], [1.16, 2.09, 38.92], [6.01, 2.09, 38.15], [3.59, 6.29, 37.37], [1.16, 2.09, 36.6], [6.01, 2.09, 35.82], [3.59, 6.29, 35.05], [1.16, 2.09, 34.27], [6.01, 2.09, 33.49], [3.59, 6.29, 32.72], [1.16, 2.09, 31.94], [6.01, 2.09, 31.17], [2.37, 4.19, 42.8], [3.59, 2.09, 42.02], [4.8, 4.19, 41.25], [2.37, 4.19, 40.47], [3.59, 2.09, 39.7], [4.8, 4.19, 38.92], [2.37, 4.19, 38.15], [3.59, 2.09, 37.37], [4.8, 4.19, 36.6], [2.37, 4.19, 35.82], [3.59, 2.09, 35.05], [4.8, 4.19, 34.27], [2.37, 4.19, 33.49], [3.59, 2.09, 32.72], [4.8, 4.19, 31.94], [2.37, 4.19, 31.17], [-1.26, 6.29, 42.8], [-0.05, 4.19, 42.02], [1.16, 6.29, 41.25], [-1.26, 6.29, 40.47], [-0.05, 4.19, 39.7], [1.16, 6.29, 38.92], [-1.26, 6.29, 38.15], [-0.05, 4.19, 37.37], [1.16, 6.29, 36.6], [-1.26, 6.29, 35.82], [-0.05, 4.19, 35.05], [1.16, 6.29, 34.27], [-1.26, 6.29, 33.49], [-0.05, 4.19, 32.72], [1.16, 6.29, 31.94], [-1.26, 6.29, 31.17]], "relaxed_positions_A": [[-0.0, 4.2, 7.6], [5.53, 1.0, 7.62], [3.63, 4.29, 7.61], [1.73, 1.01, 7.61], [7.27, 0.0, 9.01], [-1.91, 5.3, 10.45], [-0.0, 2.0, 10.45], [1.91, 5.3, 10.45], [3.64, 2.1, 10.55], [0.0, 0.0, 13.52], [1.9, 3.1, 13.59], [3.64, 0.1, 13.59], [5.37, 3.1, 13.59], [3.64, 2.1, 15.0], [5.37, 1.1, 16.42], [3.64, 4.1, 16.42], [1.9, 1.1, 16.42], [0.0, 4.2, 16.49], [3.64, 2.1, 19.46], [-1.73, 5.2, 19.53], [0.0, 2.2, 19.53], [1.73, 5.2, 19.53], [0.0, 4.2, 20.94], [1.73, 3.2, 22.36], [0.0, 6.2, 22.36], [-1.73, 3.2, 22.36], [0.0, 0.0, 22.43], [-0.01, 4.2, 25.29], [5.48, 1.04, 25.47], [3.61, 4.24, 25.48], [1.78, 1.02, 25.47], [3.63, 6.31, 26.94], [-2.04, 4.69, 29.49], [0.57, 2.2, 29.5], [1.43, 5.71, 29.5], [3.62, 2.1, 28.16], [6.04, 2.09, 42.79], [3.61, 6.29, 42.01], [1.19, 2.09, 41.24], [6.04, 2.09, 40.46], [3.61, 6.29, 39.68], [1.19, 2.09, 38.91], [6.04, 2.09, 38.13], [3.61, 6.29, 37.36], [1.19, 2.09, 36.58], [6.03, 2.1, 35.74], [3.61, 6.29, 34.94], [1.19, 2.1, 34.18], [6.03, 2.09, 33.38], [3.61, 6.29, 32.54], [1.23, 2.04, 31.79], [6.13, 2.16, 31.07], [2.4, 4.19, 42.79], [3.61, 2.09, 42.01], [4.82, 4.19, 41.24], [2.4, 4.19, 40.46], [3.61, 2.09, 39.68], [4.82, 4.19, 38.91], [2.4, 4.19, 38.13], [3.61, 2.09, 37.36], [4.82, 4.19, 36.58], [2.4, 4.19, 35.74], [3.61, 2.09, 34.91], [4.83, 4.19, 34.17], [2.41, 4.19, 33.38], [3.61, 2.09, 32.46], [4.76, 4.18, 31.78], [2.29, 4.23, 31.07], [-1.24, 6.29, 42.79], [-0.03, 4.19, 42.01], [1.19, 6.29, 41.24], [-1.24, 6.29, 40.46], [-0.03, 4.19, 39.68], [1.19, 6.29, 38.91], [-1.24, 6.29, 38.13], [-0.03, 4.19, 37.36], [1.19, 6.29, 36.58], [-1.23, 6.3, 35.74], [-0.02, 4.19, 34.93], [1.18, 6.29, 34.17], [-1.24, 6.3, 33.38], [-0.02, 4.19, 32.45], [1.21, 6.36, 31.79], [-1.22, 6.18, 31.08]], "largest_force_eV_per_A": 0.076}, "notes_on_the_results": {"warnings": ["The Fermi level has reached r²SCAN's own conduction band, whose carriers hold it back, so the barriers are less sure. The edges are read just behind the relaxed atoms.", "The joined cell has rearranged, moving an atom of Cl in Cs₂SnCl₆ by 1.4 Å, and another search could end elsewhere.", "The crystals have begun to react or mix, and the values include that. These atoms have lost at least half of their shortest bonds to their own crystal, and are bonded to the other: 3 Cl of Cs₂SnCl₆ (from Sn to Co)."]}, "run_times": ["structure search with the learned potential PET-MAD and D3 (84 atoms): 186 s on 16 vCPUs (AMD EPYC).", "r²SCAN+rVV10 potentials and edges of a bulk crystal in our DFT code (9 atoms): 6 s on 16 vCPUs (AMD EPYC).", "HSE06 band edges of a bulk crystal in our DFT code (9 atoms): 10 s on 16 vCPUs (AMD EPYC).", "r²SCAN+rVV10 relaxation of a slab in our DFT code, 5 runs (36 to 84 atoms): 40 to 3,083 s each on 16 vCPUs (AMD EPYC).", "r²SCAN+rVV10 single point of a slab in our DFT code, 2 runs (84 atoms): 606 to 659 s each on 60 vCPUs (Intel Xeon).", "r²SCAN+rVV10 single point of a slab in our DFT code, 3 runs (36 to 48 atoms): 37 to 449 s each on 16 vCPUs (AMD EPYC, Intel Xeon)."]}